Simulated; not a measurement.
{"subject": "Diffusion of Ru along the Σ5 (310)[001] symmetric tilt boundary of Cu (fcc)", "series": ["Solutes and the host's own atoms diffusing along the Σ5 (310)[001] symmetric tilt boundary of Cu (fcc), in which the moving element changes", "Diffusion of Ru along grain boundaries of Cu (fcc), in which the boundary changes", "Diffusion of Ru along the Σ5 (310)[001] symmetric tilt boundary of metals, in which the host changes"], "method": "Plane-wave PAW r²SCAN, at a cutoff of 450 eV, with no spin–orbit coupling, zero-point energy, tunnelling or entropy. The periodic cell has 160 sites and one defect, 9.1 Å from its images. Its size is fixed, as are the atoms at its second boundary, 11.6 Å away. The perfect crystal's cell has 108 sites, and meshes that are about as dense. A learned potential proposed the defect's forms and the hops between them, some of several atoms at once, within about 4.5 Å of the boundary. An optimiser of ours then relaxed on r²SCAN's forces the forms that might be lowest, and the forms and saddles of the lowest routes, aiming at 0.03 eV/Å, on 4 k-points and with a Gaussian smearing of 0.25 eV. It passed by those of the host's hops that the potential, corrected by the case's DFT results, put about 0.3 eV or more under their route's top. Hops in which atoms pass from site to site in a ring round the cell were left out. Each relaxed hop was traced from end to end, in steps that move no atom by more than about 1 Å, so a short one may have no points but its ends and its top. No frequencies were calculated. Each energy is a single point on 32 k-points, with a search for lower electronic states, extrapolated from a smearing of 0.15 eV. There the program solves a few k-points and interpolates to the rest, and the search's trials take a coarser mesh. The other methods are such single points on r²SCAN's deciding structures, on 32 k-points, scaled to their own volume of Cu: PBEsol (360 eV, lengths × 0.9964) and RPBE (360 eV, lengths × 1.0269). Lengths, charges and moments are r²SCAN's. A route is a chain of hops that carries Ru on without end, at least partly along the named direction, and its migration barrier is its highest point over that defect's lowest form. A guest and its vacancy or extra atom travel together, within about half the cell's width, so routes on which they part are left out. Each activation energy counts from the lowest state in its own cell, so where the boundary binds the mover it can have a higher one than the crystal and still carry more. An activation energy adds the cost of forming that defect from the lowest state of Ru in the same cell, with the host's atoms taken from or given to the perfect crystal.", "known_errors": "In random cases without a gap, a second search, twice as hard and on another potential, changed the easiest direction's value by 0.03 eV on average (2% of the mean value), and by over 0.1 eV in 4 of 32, and the other direction's by 0.02 eV on average (1% of the mean value), and by over 0.1 eV in 3 of 32. In tests, mostly of metals' grain boundaries, a new search in a cell of about twice the area changed the easiest direction's value by 0.15 eV on average (8% of the mean value), and by over 0.1 eV in 7 of 12, and the other direction's by 0.13 eV on average (6% of the mean value), and by over 0.1 eV in 3 of 11. One ordered boundary or interface at 0 K isn't a real one, which is more disordered and has many routes.", "lab_check": "This sort missed its lab check, of activation energies in metals. Differences between guests in one metal were off by 0.41 eV, or 148% of their measured size. Differences between metals' self-diffusion were off by 0.50 eV, or 54% of their measured size. Most guests' measurements are of the triple product, which includes segregation, and were compared with the route's top over the guest in the perfect crystal. The median of three of our higher-energy boundaries stood for a polycrystal. Each was taken in its easiest direction, though a real polycrystal needs the harder ones too.", "clean_boundary": {"method": "r²SCAN", "crystal": "fcc", "sigma": 5, "disorientation_deg": 36.87, "energy_J_m2": 0.972, "excess_volume_A": 0.33, "work_of_separation_J_m2": 2.82, "roomiest_hole_radius_A": 2.03, "roomiest_hole_radius_in_the_bulk_A": 1.79, "repeat_in_coincidence_cells": 1, "found_by": "A search of 1,189 trials on interatomic potentials, ranked by the learned PET-MAD, varied the grains' slide, the boundary's number of atoms and its repeat, at the crystal's composition. r²SCAN relaxed the lowest candidates, and this is the lowest of those that ended soundly, or the simplest that ties with it."}, "in_the_perfect_crystal": [{"defect": "Ru on a site", "searched": {"PET-MAD": {"starts": 5, "forms": 1}, "r²SCAN": {"forms": 1}}, "forms": [{"form": "A", "Ru": {"neighbours_A": {"Cu": [2.55, 2.55, 2.55, 2.55, 2.55, 2.56, 2.56, 2.56, 2.56, 2.56, 2.56, 2.56]}, "next_atom_beyond_those_A": 3.58, "Voronoi_volume_A3": 11.8, "from_the_nearest_Cu_site_A": 0.0, "Bader_charge_e": -0.25, "moment_muB": -0.0}, "over_the_lowest_form_eV": {"r²SCAN": 0.0}}], "lowest_form_over_the_lowest_state_of_Ru_here_eV": {"r²SCAN": 0.0, "PBEsol": 0.0, "RPBE": 0.0}}, {"defect": "Ru in place of Cu, with one Cu vacancy", "searched": {"PET-MAD": {"starts": 20, "forms": 6, "paths": 9}, "r²SCAN": {"forms": 6, "paths": 1}}, "forms": [{"form": "A", "Ru": {"neighbours_A": {"Cu": [2.54, 2.55, 2.55, 2.55, 2.55, 2.55, 2.56, 2.56, 2.56, 2.56, 2.56, 2.56]}, "next_atom_beyond_those_A": 3.56, "Voronoi_volume_A3": 11.8, "from_the_nearest_Cu_site_A": 0.02, "Bader_charge_e": -0.25, "moment_muB": -0.0}, "emptiest_Cu_site_before_it_was_emptied": {"neighbours_A": {"Cu": [2.53, 2.53, 2.53, 2.53, 2.53, 2.53, 2.53, 2.53, 2.53, 2.53, 2.53, 2.53]}, "next_atom_beyond_those_A": 3.58, "Voronoi_volume_A3": 11.4}, "nearest_atom_to_that_site_now_A": 2.48, "Ru_to_that_A": 4.36, "over_the_lowest_form_eV": {"r²SCAN": 0.0}}, {"form": "B", "Ru": {"neighbours_A": {"Cu": [2.55, 2.55, 2.55, 2.56, 2.56, 2.56, 2.56, 2.56, 2.56, 2.56, 2.56, 2.56]}, "next_atom_beyond_those_A": 3.57, "Voronoi_volume_A3": 11.8, "from_the_nearest_Cu_site_A": 0.01, "Bader_charge_e": -0.25, "moment_muB": 0.0}, "emptiest_Cu_site_before_it_was_emptied": {"neighbours_A": {"Cu": [2.53, 2.53, 2.53, 2.53, 2.53, 2.53, 2.53, 2.53, 2.53, 2.53, 2.53, 2.53]}, "next_atom_beyond_those_A": 3.58, "Voronoi_volume_A3": 11.4}, "nearest_atom_to_that_site_now_A": 2.49, "Ru_to_that_A": 5.65, "over_the_lowest_form_eV": {"r²SCAN": 0.05}}, {"form": "C", "Ru": {"neighbours_A": {"Cu": [2.55, 2.55, 2.55, 2.55, 2.56, 2.56, 2.56, 2.56, 2.56, 2.56, 2.56, 2.58]}, "next_atom_beyond_those_A": 3.57, "Voronoi_volume_A3": 11.8, "from_the_nearest_Cu_site_A": 0.01, "Bader_charge_e": -0.25, "moment_muB": -0.0}, "emptiest_Cu_site_before_it_was_emptied": {"neighbours_A": {"Cu": [2.53, 2.53, 2.53, 2.53, 2.53, 2.53, 2.53, 2.53, 2.53, 2.53, 2.53, 2.53]}, "next_atom_beyond_those_A": 3.58, "Voronoi_volume_A3": 11.4}, "nearest_atom_to_that_site_now_A": 2.46, "Ru_to_that_A": 5.04, "over_the_lowest_form_eV": {"r²SCAN": 0.1}}, {"form": "D", "Ru": {"neighbours_A": {"Cu": [2.52, 2.52, 2.52, 2.52, 2.55, 2.55, 2.57, 2.57, 2.58, 2.58, 2.58]}, "next_atom_beyond_those_A": 3.49, "Voronoi_volume_A3": 12.7, "from_the_nearest_Cu_site_A": 0.06, "Bader_charge_e": -0.23, "moment_muB": 0.0}, "emptiest_Cu_site_before_it_was_emptied": {"neighbours_A": {"Cu": [2.53, 2.53, 2.53, 2.53, 2.53, 2.53, 2.53, 2.53, 2.53, 2.53, 2.53, 2.53]}, "next_atom_beyond_those_A": 3.58, "Voronoi_volume_A3": 11.4}, "nearest_atom_to_that_site_now_A": 2.46, "Ru_to_that_A": 2.46, "over_the_lowest_form_eV": {"r²SCAN": 0.13}}], "lowest_form_over_the_lowest_state_of_Ru_here_eV": {"r²SCAN": 1.13, "PBEsol": 1.23, "RPBE": 0.98}, "main_hops": [{"hop": 1, "between_forms": ["D", "D"], "atoms_that_move_A": [["Ru", 2.4]], "Ru_at_the_top": {"neighbours_A": {"Cu": [2.41, 2.41, 2.41, 2.41, 2.73, 2.73, 2.73, 2.73]}, "next_atom_beyond_those_A": 3.28, "Voronoi_volume_A3": 14.8, "Bader_charge_e": -0.03, "moment_muB": 1.37}, "top_over_its_two_ends_eV": {"r²SCAN": [1.14, 1.14]}, "top_over_the_lowest_form_eV": {"r²SCAN": 1.26}}], "lowest_route_in_any_direction": {"hops_in_a_repeat": 5, "repeat_A": 2.53, "highest_hop": 1, "migration_barrier_eV": {"r²SCAN": 1.26, "PBEsol": 1.33, "RPBE": 1.22}}}, {"defect": "Ru as an interstitial, or on a site beside an interstitial Cu atom", "not_calculated": "The learned potential put this defect's forms, and any routes that it found, over 1 eV above another's."}], "at_the_boundary": [{"defect": "Ru on a site", "searched": {"PET-MAD": {"starts": 25, "forms": 9}, "r²SCAN": {"forms": 2}}, "forms": [{"form": "A", "Ru": {"height_A": 0.01, "neighbours_A": {"Cu": [2.62, 2.62, 2.66, 2.66, 2.66, 2.66, 2.82, 2.82, 2.82, 2.83, 2.83, 2.83, 2.86, 2.87]}, "next_atom_beyond_those_A": 3.56, "Voronoi_volume_A3": 14.3, "from_the_nearest_Cu_site_A": 0.03, "Bader_charge_e": -0.04, "moment_muB": 1.2}, "over_the_lowest_form_eV": {"r²SCAN": 0.0}}], "lowest_form_over_the_lowest_state_of_Ru_here_eV": {"r²SCAN": 0.0, "PBEsol": 0.0, "RPBE": 0.0}}, {"defect": "Ru in place of Cu, with one Cu vacancy", "searched": {"PET-MAD": {"starts": 202, "forms": 175, "paths": 290}, "r²SCAN": {"forms": 27, "paths": 19, "further_tops_looked_at": 9}}, "forms": [{"form": "A", "Ru": {"height_A": 0.0, "neighbours_A": {"Cu": [2.6, 2.63, 2.65, 2.65, 2.66, 2.66, 2.81, 2.81, 2.81, 2.83, 2.83, 2.83, 2.86, 2.86]}, "next_atom_beyond_those_A": 3.49, "Voronoi_volume_A3": 14.2, "from_the_nearest_Cu_site_A": 0.03, "Bader_charge_e": -0.04, "moment_muB": 1.17}, "emptiest_Cu_site_before_it_was_emptied": {"height_A": 1.15, "neighbours_A": {"Cu": [2.29, 2.42, 2.44, 2.44, 2.44, 2.51, 2.52, 2.52, 2.65, 2.65]}, "next_atom_beyond_those_A": 3.43, "Voronoi_volume_A3": 11.9}, "nearest_atom_to_that_site_now_A": 1.95, "Ru_to_that_A": 4.62, "over_the_lowest_form_eV": {"r²SCAN": 0.0}}, {"form": "B", "Ru": {"height_A": 0.01, "neighbours_A": {"Cu": [2.56, 2.6, 2.63, 2.64, 2.66, 2.76, 2.77, 2.78, 2.78, 2.79, 2.8, 2.81, 2.81]}, "next_atom_beyond_those_A": 3.47, "Voronoi_volume_A3": 14.3, "from_the_nearest_Cu_site_A": 0.06, "Bader_charge_e": -0.09, "moment_muB": 1.15}, "emptiest_Cu_site_before_it_was_emptied": {"height_A": 1.15, "neighbours_A": {"Cu": [2.29, 2.42, 2.44, 2.44, 2.44, 2.51, 2.52, 2.52, 2.65, 2.65]}, "next_atom_beyond_those_A": 3.43, "Voronoi_volume_A3": 11.9}, "nearest_atom_to_that_site_now_A": 1.92, "Ru_to_that_A": 2.69, "over_the_lowest_form_eV": {"r²SCAN": 0.07}}, {"form": "C", "Ru": {"height_A": 0.45, "neighbours_A": {"Cu": [2.58, 2.59, 2.59, 2.65, 2.65, 2.72, 2.76, 2.76, 2.93, 2.95, 2.95]}, "next_atom_beyond_those_A": 3.29, "Voronoi_volume_A3": 15.5, "from_the_nearest_Cu_site_A": 0.7, "Bader_charge_e": -0.04, "moment_muB": 1.53}, "emptiest_Cu_site_before_it_was_emptied": {"height_A": 1.15, "neighbours_A": {"Cu": [2.29, 2.42, 2.44, 2.44, 2.44, 2.51, 2.52, 2.52, 2.65, 2.65]}, "next_atom_beyond_those_A": 3.43, "Voronoi_volume_A3": 11.9}, "nearest_atom_to_that_site_now_A": 1.6, "Ru_to_that_A": 1.6, "over_the_lowest_form_eV": {"r²SCAN": 0.28}}, {"form": "D", "Ru": {"height_A": 1.37, "neighbours_A": {"Cu": [2.45, 2.48, 2.54, 2.56, 2.57, 2.58, 2.66, 2.68, 2.71, 2.83, 2.85, 3.01]}, "next_atom_beyond_those_A": 3.39, "Voronoi_volume_A3": 13.6, "from_the_nearest_Cu_site_A": 0.24, "Bader_charge_e": -0.16, "moment_muB": 0.44}, "emptiest_Cu_site_before_it_was_emptied": {"height_A": 1.15, "neighbours_A": {"Cu": [2.29, 2.42, 2.44, 2.44, 2.44, 2.51, 2.52, 2.52, 2.65, 2.65]}, "next_atom_beyond_those_A": 3.43, "Voronoi_volume_A3": 11.9}, "nearest_atom_to_that_site_now_A": 1.8, "Ru_to_that_A": 2.35, "over_the_lowest_form_eV": {"r²SCAN": 0.33}}, {"form": "E", "Ru": {"height_A": 1.1, "neighbours_A": {"Cu": [2.34, 2.47, 2.47, 2.49, 2.52, 2.52, 2.56, 2.56, 2.65, 2.66]}, "next_atom_beyond_those_A": 3.45, "Voronoi_volume_A3": 12.5, "from_the_nearest_Cu_site_A": 0.06, "Bader_charge_e": -0.25, "moment_muB": -0.0}, "emptiest_Cu_site_before_it_was_emptied": {"height_A": 1.15, "neighbours_A": {"Cu": [2.29, 2.42, 2.44, 2.44, 2.44, 2.51, 2.52, 2.52, 2.65, 2.65]}, "next_atom_beyond_those_A": 3.43, "Voronoi_volume_A3": 11.9}, "nearest_atom_to_that_site_now_A": 1.94, "Ru_to_that_A": 3.6, "over_the_lowest_form_eV": {"r²SCAN": 0.58}}, {"form": "F", "Ru": {"height_A": 1.1, "neighbours_A": {"Cu": [2.34, 2.47, 2.48, 2.49, 2.52, 2.53, 2.55, 2.55, 2.65, 2.66]}, "next_atom_beyond_those_A": 3.45, "Voronoi_volume_A3": 12.5, "from_the_nearest_Cu_site_A": 0.05, "Bader_charge_e": -0.24, "moment_muB": 0.0}, "emptiest_Cu_site_before_it_was_emptied": {"height_A": 1.15, "neighbours_A": {"Cu": [2.29, 2.42, 2.44, 2.44, 2.44, 2.51, 2.52, 2.52, 2.65, 2.65]}, "next_atom_beyond_those_A": 3.43, "Voronoi_volume_A3": 11.9}, "nearest_atom_to_that_site_now_A": 1.94, "Ru_to_that_A": 4.23, "over_the_lowest_form_eV": {"r²SCAN": 0.58}}, {"form": "G", "Ru": {"height_A": 1.27, "neighbours_A": {"Cu": [2.41, 2.46, 2.49, 2.5, 2.58, 2.61, 2.65, 2.65, 2.83, 2.94]}, "next_atom_beyond_those_A": 3.22, "Voronoi_volume_A3": 14.1, "from_the_nearest_Cu_site_A": 0.5, "Bader_charge_e": -0.12, "moment_muB": 1.11}, "emptiest_Cu_site_before_it_was_emptied": {"height_A": 2.71, "neighbours_A": {"Cu": [2.44, 2.44, 2.5, 2.51, 2.51, 2.52, 2.52, 2.54, 2.56, 2.56, 2.56, 2.89]}, "next_atom_beyond_those_A": 3.55, "Voronoi_volume_A3": 11.6}, "nearest_atom_to_that_site_now_A": 2.0, "Ru_to_that_A": 2.0, "over_the_lowest_form_eV": {"r²SCAN": 0.8}}, {"form": "H", "Ru": {"height_A": 0.0, "neighbours_A": {"Cu": [2.46, 2.46, 2.47, 2.48, 2.48, 2.48, 2.54, 2.54, 2.59, 2.61]}, "next_atom_beyond_those_A": 3.44, "Voronoi_volume_A3": 12.0, "from_the_nearest_Cu_site_A": 0.06, "Bader_charge_e": -0.31, "moment_muB": 0.0}, "emptiest_Cu_site_before_it_was_emptied": {"height_A": 0.0, "neighbours_A": {"Cu": [2.41, 2.41, 2.43, 2.43, 2.43, 2.43, 2.51, 2.51, 2.56, 2.56]}, "next_atom_beyond_those_A": 3.46, "Voronoi_volume_A3": 11.4}, "nearest_atom_to_that_site_now_A": 2.27, "Ru_to_that_A": 3.62, "over_the_lowest_form_eV": {"r²SCAN": 0.8}}, {"form": "I", "Ru": {"height_A": 0.04, "neighbours_A": {"Cu": [2.45, 2.48, 2.49, 2.49, 2.5, 2.5, 2.53, 2.56, 2.57, 2.6]}, "next_atom_beyond_those_A": 3.45, "Voronoi_volume_A3": 12.2, "from_the_nearest_Cu_site_A": 0.07, "Bader_charge_e": -0.29, "moment_muB": 0.0}, "emptiest_Cu_site_before_it_was_emptied": {"height_A": 2.1, "neighbours_A": {"Cu": [2.41, 2.42, 2.51, 2.51, 2.53, 2.53, 2.55, 2.55, 2.55, 2.55, 2.83, 2.83]}, "next_atom_beyond_those_A": 3.56, "Voronoi_volume_A3": 11.8}, "nearest_atom_to_that_site_now_A": 2.09, "Ru_to_that_A": 4.32, "over_the_lowest_form_eV": {"r²SCAN": 1.0}}, {"form": "J", "Ru": {"height_A": 1.13, "neighbours_A": {"Cu": [2.35, 2.44, 2.49, 2.5, 2.5, 2.52, 2.58, 2.65, 2.73]}, "next_atom_beyond_those_A": 3.31, "Voronoi_volume_A3": 13.7, "from_the_nearest_Cu_site_A": 0.13, "Bader_charge_e": -0.2, "moment_muB": 0.79}, "emptiest_Cu_site_before_it_was_emptied": {"height_A": 1.56, "neighbours_A": {"Cu": [2.43, 2.43, 2.52, 2.52, 2.53, 2.53, 2.53, 2.55, 2.55, 2.56, 2.82, 3.13]}, "next_atom_beyond_those_A": 3.55, "Voronoi_volume_A3": 12.2}, "nearest_atom_to_that_site_now_A": 2.23, "Ru_to_that_A": 2.42, "over_the_lowest_form_eV": {"r²SCAN": 1.03}}], "lowest_form_over_the_lowest_state_of_Ru_here_eV": {"r²SCAN": 0.7, "PBEsol": 0.75, "RPBE": 0.58}, "main_hops": [{"hop": 1, "between_forms": ["one that isn't listed", "one that isn't listed"], "atoms_that_move_A": [["Cu", 2.54]], "Cu_at_the_top": {"height_A": 0.55, "neighbours_A": {"Cu": [2.28, 2.29, 2.3, 2.55, 2.56, 2.59, 2.65]}, "next_atom_beyond_those_A": 3.06, "Voronoi_volume_A3": 13.9, "Bader_charge_e": 0.02, "moment_muB": 0.0}, "top_over_the_lowest_form_eV": {"r²SCAN": 0.94}}, {"hop": 2, "between_forms": ["G", "one that isn't listed"], "atoms_that_move_A": [["Ru", 1.84]], "Ru_at_the_top": {"height_A": 1.8, "neighbours_A": {"Cu": [2.39, 2.49, 2.5, 2.5, 2.57, 2.71, 2.79, 2.82, 3.02]}, "next_atom_beyond_those_A": 3.13, "Voronoi_volume_A3": 14.8, "Bader_charge_e": -0.05, "moment_muB": 1.42}, "top_over_the_lowest_form_eV": {"r²SCAN": 0.99}}, {"hop": 3, "between_forms": ["G", "E"], "atoms_that_move_A": [["Cu", 1.92]], "Cu_at_the_top": {"height_A": 1.89, "neighbours_A": {"Cu": [2.3, 2.39, 2.44, 2.57, 2.69, 2.77, 2.81], "Ru": [2.46]}, "next_atom_beyond_those_A": 3.14, "Voronoi_volume_A3": 14.3, "Bader_charge_e": 0.04, "moment_muB": 0.02}, "top_over_its_two_ends_eV": {"r²SCAN": [0.21, 0.43]}, "top_over_the_lowest_form_eV": {"r²SCAN": 1.0}}, {"hop": 4, "between_forms": ["F", "C"], "atoms_that_move_A": [["Cu", 2.34], ["Cu", 2.21], ["Ru", 1.55]], "Ru_at_the_top": {"height_A": 1.02, "neighbours_A": {"Cu": [2.36, 2.5, 2.5, 2.52, 2.53, 2.54, 2.56, 2.58, 2.63, 2.64]}, "next_atom_beyond_those_A": 3.42, "Voronoi_volume_A3": 12.7, "Bader_charge_e": -0.22, "moment_muB": 0.42}, "top_over_its_two_ends_eV": {"r²SCAN": [0.42, 0.72]}, "top_over_the_lowest_form_eV": {"r²SCAN": 1.0}}, {"hop": 5, "between_forms": ["J", "D"], "atoms_that_move_A": [["Ru", 2.24]], "Ru_at_the_top": {"height_A": 1.11, "neighbours_A": {"Cu": [2.37, 2.42, 2.49, 2.49, 2.63, 2.63, 2.68, 2.72, 2.85]}, "next_atom_beyond_those_A": 3.22, "Voronoi_volume_A3": 14.4, "Bader_charge_e": -0.11, "moment_muB": 1.25}, "top_over_its_two_ends_eV": {"r²SCAN": [0.04, 0.74]}, "top_over_the_lowest_form_eV": {"r²SCAN": 1.07}}, {"hop": 6, "between_forms": ["one that isn't listed", "one that isn't listed"], "atoms_that_move_A": [["Cu", 2.03]], "Cu_at_the_top": {"height_A": 1.82, "neighbours_A": {"Cu": [2.32, 2.41, 2.41, 2.45, 2.5]}, "next_atom_beyond_those_A": 2.76, "Voronoi_volume_A3": 14.3, "Bader_charge_e": 0.05, "moment_muB": -0.0}, "top_over_the_lowest_form_eV": {"r²SCAN": 1.16}}, {"hop": 7, "between_forms": ["one that isn't listed", "one that isn't listed"], "atoms_that_move_A": [["Cu", 1.97]], "Cu_at_the_top": {"height_A": 1.0, "neighbours_A": {"Cu": [2.35, 2.36, 2.48, 2.48], "Ru": [2.52]}, "next_atom_beyond_those_A": 2.85, "Voronoi_volume_A3": 14.7, "Bader_charge_e": 0.05, "moment_muB": 0.01}, "top_over_the_lowest_form_eV": {"r²SCAN": 1.21}}, {"hop": 8, "between_forms": ["I", "H"], "atoms_that_move_A": [["Cu", 2.04]], "Cu_at_the_top": {"height_A": 0.96, "neighbours_A": {"Cu": [2.37, 2.37, 2.43, 2.45, 2.46]}, "next_atom_beyond_those_A": 2.93, "Voronoi_volume_A3": 14.5, "Bader_charge_e": 0.06, "moment_muB": -0.0}, "top_over_its_two_ends_eV": {"r²SCAN": [0.24, 0.45]}, "top_over_the_lowest_form_eV": {"r²SCAN": 1.25}}], "lowest_route_along_[001]": {"hops_in_a_repeat": 12, "repeat_A": {"[001]": 3.58, "[1-30]": 0.0}, "highest_hop": 4, "migration_barrier_eV": {"r²SCAN": 1.0, "PBEsol": 0.99, "RPBE": 0.76}}, "lowest_route_along_[1-30]": {"hops_in_a_repeat": 22, "repeat_A": {"[001]": 0.0, "[1-30]": 5.65}, "highest_hop": 8, "migration_barrier_eV": {"r²SCAN": 1.25, "PBEsol": 1.25, "RPBE": 0.95}}}, {"defect": "Ru as an interstitial, or on a site beside an interstitial Cu atom", "searched": {"PET-MAD": {"starts": 128, "forms": 67, "paths": 428}, "r²SCAN": {"forms": 11, "paths": 9, "further_tops_looked_at": 13}}, "forms": [{"form": "A", "Ru": {"height_A": 0.0, "neighbours_A": {"Cu": [2.64, 2.64, 2.66, 2.66, 2.67, 2.67, 2.82, 2.84, 2.84, 2.84, 2.87, 2.87, 2.88, 2.88]}, "next_atom_beyond_those_A": 3.49, "Voronoi_volume_A3": 14.5, "from_the_nearest_Cu_site_A": 0.04, "Bader_charge_e": -0.02, "moment_muB": 1.27}, "Cu_atom_farthest_off_a_site": {"height_A": 0.02, "neighbours_A": {"Cu": [2.3, 2.3, 2.31, 2.35, 2.35, 2.35, 2.36, 2.51, 2.52, 2.74, 2.79]}, "next_atom_beyond_those_A": 3.76, "Voronoi_volume_A3": 10.2, "from_the_nearest_Cu_site_A": 1.94}, "Ru_to_that_A": 3.76, "host_atoms_well_off_their_sites": 1, "over_the_lowest_form_eV": {"r²SCAN": 0.0}}, {"form": "B", "Ru": {"height_A": 0.0, "neighbours_A": {"Cu": [2.59, 2.61, 2.62, 2.62, 2.64, 2.65, 2.78, 2.79, 2.8, 2.8, 2.83, 2.84, 2.95, 2.96]}, "next_atom_beyond_those_A": 3.53, "Voronoi_volume_A3": 14.1, "from_the_nearest_Cu_site_A": 0.06, "Bader_charge_e": -0.05, "moment_muB": 1.2}, "Cu_atom_farthest_off_a_site": {"height_A": 0.03, "neighbours_A": {"Cu": [2.3, 2.3, 2.31, 2.33, 2.33, 2.33, 2.34, 2.48, 2.54, 2.74, 2.82]}, "next_atom_beyond_those_A": 3.73, "Voronoi_volume_A3": 10.2, "from_the_nearest_Cu_site_A": 1.95}, "Ru_to_that_A": 4.16, "host_atoms_well_off_their_sites": 1, "over_the_lowest_form_eV": {"r²SCAN": 0.03}}, {"form": "C", "Ru": {"height_A": 1.69, "neighbours_A": {"Cu": [2.42, 2.49, 2.5, 2.5, 2.52, 2.52, 2.55, 2.56, 2.6, 2.68, 2.69, 2.83]}, "next_atom_beyond_those_A": 3.37, "Voronoi_volume_A3": 11.9, "from_the_nearest_Cu_site_A": 0.14, "Bader_charge_e": -0.22, "moment_muB": -0.0}, "Cu_atom_farthest_off_a_site": {"height_A": 0.23, "neighbours_A": {"Cu": [2.29, 2.3, 2.33, 2.33, 2.38, 2.38, 2.52, 2.6, 2.6], "Ru": [2.42]}, "next_atom_beyond_those_A": 3.06, "Voronoi_volume_A3": 10.5, "from_the_nearest_Cu_site_A": 1.91}, "Ru_to_that_A": 2.42, "host_atoms_well_off_their_sites": 1, "over_the_lowest_form_eV": {"r²SCAN": 0.4}}, {"form": "D", "Ru": {"height_A": 1.13, "neighbours_A": {"Cu": [2.41, 2.44, 2.45, 2.48, 2.48, 2.54, 2.57, 2.6, 2.6, 2.81, 2.84]}, "next_atom_beyond_those_A": 3.24, "Voronoi_volume_A3": 12.4, "from_the_nearest_Cu_site_A": 0.24, "Bader_charge_e": -0.23, "moment_muB": -0.0}, "Cu_atom_farthest_off_a_site": {"height_A": 0.11, "neighbours_A": {"Cu": [2.29, 2.32, 2.32, 2.33, 2.34, 2.35, 2.5, 2.56, 2.67, 2.92], "Ru": [2.44]}, "next_atom_beyond_those_A": 3.72, "Voronoi_volume_A3": 10.4, "from_the_nearest_Cu_site_A": 1.95}, "Ru_to_that_A": 2.44, "host_atoms_well_off_their_sites": 1, "over_the_lowest_form_eV": {"r²SCAN": 0.61}}, {"form": "E", "Ru": {"height_A": 0.51, "neighbours_A": {"Cu": [2.39, 2.39, 2.41, 2.5, 2.52, 2.57, 2.57, 2.64, 2.65, 2.67, 2.99, 3.05]}, "next_atom_beyond_those_A": 3.44, "Voronoi_volume_A3": 12.2, "from_the_nearest_Cu_site_A": 1.8, "Bader_charge_e": -0.23, "moment_muB": 0.38}, "host_atoms_well_off_their_sites": 1, "over_the_lowest_form_eV": {"r²SCAN": 0.99}}, {"form": "F", "Ru": {"height_A": 1.67, "neighbours_A": {"Cu": [2.43, 2.43, 2.46, 2.49, 2.52, 2.56, 2.56, 2.61, 2.64, 2.69, 2.94]}, "next_atom_beyond_those_A": 3.36, "Voronoi_volume_A3": 12.5, "from_the_nearest_Cu_site_A": 1.38, "Bader_charge_e": -0.2, "moment_muB": 0.76}, "Cu_atom_farthest_off_a_site": {"height_A": 1.64, "neighbours_A": {"Cu": [2.34, 2.38, 2.39, 2.43, 2.45, 2.48, 2.58, 2.69, 2.74, 3.01], "Ru": [2.61]}, "next_atom_beyond_those_A": 3.39, "Voronoi_volume_A3": 12.1, "from_the_nearest_Cu_site_A": 1.38}, "Ru_to_that_A": 2.61, "host_atoms_well_off_their_sites": 3, "over_the_lowest_form_eV": {"r²SCAN": 1.08}}], "lowest_form_over_the_lowest_state_of_Ru_here_eV": {"r²SCAN": 0.32, "PBEsol": 0.32, "RPBE": 0.3}, "main_hops": [{"hop": 1, "between_forms": ["D", "E"], "atoms_that_move_A": [["Ru", 1.68], ["Cu", 1.5], ["Cu", 0.86]], "Ru_at_the_top": {"height_A": 0.5, "neighbours_A": {"Cu": [2.39, 2.39, 2.41, 2.47, 2.54, 2.56, 2.57, 2.59, 2.64, 2.74, 2.87]}, "next_atom_beyond_those_A": 3.23, "Voronoi_volume_A3": 12.2, "Bader_charge_e": -0.23, "moment_muB": 0.45}, "top_over_its_two_ends_eV": {"r²SCAN": [0.38, 0.0]}, "top_over_the_lowest_form_eV": {"r²SCAN": 0.99}}, {"hop": 2, "between_forms": ["D", "D"], "atoms_that_move_A": [["Cu", 2.07], ["Cu", 2.07]], "Cu_at_the_top": {"height_A": 0.61, "neighbours_A": {"Cu": [2.3, 2.35, 2.38, 2.43, 2.5, 2.64, 2.7, 2.71, 2.79], "Ru": [2.37]}, "next_atom_beyond_those_A": 3.02, "Voronoi_volume_A3": 11.9, "Bader_charge_e": -0.01, "moment_muB": 0.0}, "top_over_its_two_ends_eV": {"r²SCAN": [0.46, 0.46]}, "top_over_the_lowest_form_eV": {"r²SCAN": 1.08}}, {"hop": 3, "between_forms": ["F", "one that isn't listed"], "atoms_that_move_A": [["Ru", 1.4], ["Cu", 1.35], ["Cu", 1.28], ["Cu", 0.96]], "Ru_at_the_top": {"height_A": 1.86, "neighbours_A": {"Cu": [2.42, 2.43, 2.44, 2.45, 2.51, 2.58, 2.61, 2.63, 2.67]}, "next_atom_beyond_those_A": 2.95, "Voronoi_volume_A3": 12.8, "Bader_charge_e": -0.2, "moment_muB": 0.55}, "top_over_the_lowest_form_eV": {"r²SCAN": 1.26}}, {"hop": 4, "between_forms": ["C", "F"], "atoms_that_move_A": [["Cu", 1.38], ["Ru", 1.33], ["Cu", 1.21], ["Cu", 1.01]], "Ru_at_the_top": {"height_A": 1.58, "neighbours_A": {"Cu": [2.45, 2.46, 2.46, 2.47, 2.48, 2.48, 2.53, 2.6, 2.7, 2.92]}, "next_atom_beyond_those_A": 3.11, "Voronoi_volume_A3": 12.6, "Bader_charge_e": -0.18, "moment_muB": 0.96}, "top_over_its_two_ends_eV": {"r²SCAN": [0.9, 0.22]}, "top_over_the_lowest_form_eV": {"r²SCAN": 1.3}}], "lowest_route_along_[001]": {"hops_in_a_repeat": 3, "repeat_A": {"[001]": 3.58, "[1-30]": 0.0}, "highest_hop": 2, "migration_barrier_eV": {"r²SCAN": 1.08, "PBEsol": 1.04, "RPBE": 0.73}}, "lowest_route_along_[1-30]": {"hops_in_a_repeat": 8, "repeat_A": {"[001]": 0.0, "[1-30]": 5.65}, "highest_hop": 4, "migration_barrier_eV": {"r²SCAN": 1.3, "PBEsol": 1.31, "RPBE": 1.0}}}], "result": {"in the perfect crystal": {"carried_in_r²SCAN_by": "Ru in place of Cu, with one Cu vacancy", "activation_energy_eV": {"r²SCAN": 2.39, "PBEsol": 2.56, "RPBE": 2.2}}, "along [001]": {"carried_in_r²SCAN_by": "Ru as an interstitial, or on a site beside an interstitial Cu atom", "activation_energy_eV": {"r²SCAN": 1.39, "PBEsol": 1.36, "RPBE": 1.04}}, "along [1-30]": {"carried_in_r²SCAN_by": "Ru as an interstitial, or on a site beside an interstitial Cu atom", "activation_energy_eV": {"r²SCAN": 1.62, "PBEsol": 1.63, "RPBE": 1.3}}, "segregation_energy_eV_negative_if_bound": {"r²SCAN": -0.28, "PBEsol": -0.24, "RPBE": -0.08}, "easiest_top_over_the_lowest_state_in_the_perfect_crystal_eV": {"r²SCAN": 1.11, "PBEsol": 1.12, "RPBE": 0.96}, "easiest_direction_less_the_perfect_crystal_eV": {"r²SCAN": -1.0, "PBEsol": -1.2, "RPBE": -1.17}, "agreement": "The methods agree on the sign. In r²SCAN, PBEsol and RPBE the activation energy is lower along the boundary. They span 0.20 eV, or 17% of the largest.", "with_the_segregation_energy_counted": {"about": "That difference plus the segregation energy is the change in the activation energy of the flux of Ru, while it's dilute and in equilibrium with the perfect crystal. A strongly bound one soon fills its sites, and then gains less.", "easiest_direction_less_the_perfect_crystal_eV": {"r²SCAN": -1.28, "PBEsol": -1.44, "RPBE": -1.24}, "agreement": "The methods agree on the sign. In r²SCAN, PBEsol and RPBE that flux has a lower activation energy along the boundary. They span 0.20 eV, or 14% of the largest."}, "log10_rates": {"about": "The common logarithm of (kT/h) exp(−E/kT), per second, with that activation energy as E. The prefactor is assumed, and entropies and correlation are left out, so it may be off by a few powers of ten.", "at_100_C": {"easiest direction": {"r²SCAN": -5.9, "PBEsol": -5.5, "RPBE": -1.2, "spread": 4.7}, "perfect crystal": {"r²SCAN": -19.4, "PBEsol": -21.7, "RPBE": -16.8, "spread": 4.9}}, "at_400_C": {"easiest direction": {"r²SCAN": 2.7, "PBEsol": 3.0, "RPBE": 5.4, "spread": 2.7}, "perfect crystal": {"r²SCAN": -4.7, "PBEsol": -6.0, "RPBE": -3.3, "spread": 2.7}}}}, "structures": {"of": "Ru as an interstitial, or on a site beside an interstitial Cu atom, at the boundary, relaxed in r²SCAN", "cell_A": [[7.1513, 5.6536, 0.0], [-7.1513, 5.6536, 0.0], [0.0, 0.0, 23.2678]], "boundary_at_z_A": 11.63, "symbols": "Cu Cu Cu Cu Cu Cu Cu Cu Cu Cu Cu Cu Cu Cu Cu Cu Cu Cu Cu Cu Cu Cu Cu Cu Cu Cu Cu Cu Cu Cu Cu Cu Cu Cu Cu Cu Cu Cu Cu Cu Cu Cu Cu Cu Cu Cu Cu Cu Cu Cu Cu Cu Cu Cu Cu Cu Cu Cu Cu Cu Cu Cu Cu Cu Cu Cu Cu Cu Cu Cu Cu Cu Cu Cu Cu Cu Cu Cu Cu Cu Cu Cu Cu Cu Cu Cu Cu Cu Cu Cu Cu Cu Cu Cu Cu Cu Cu Cu Cu Cu Cu Cu Cu Cu Cu Cu Cu Cu Cu Cu Cu Cu Cu Cu Cu Cu Cu Cu Cu Cu Cu Cu Cu Cu Cu Cu Cu Cu Cu Cu Cu Cu Cu Cu Cu Cu Cu Cu Cu Cu Cu Cu Cu Cu Cu Cu Cu Cu Cu Cu Cu Cu Cu Cu Cu Cu Cu Cu Cu Cu Ru", "lowest_form_A": [[-0.89, 10.37, 0.0], [-2.68, 6.55, 0.0], [-2.68, 8.78, 1.15], [-0.89, 7.06, 1.56], [-0.89, 7.06, 21.7], [-2.68, 8.78, 22.12], [2.68, 4.71, 0.0], [0.89, 0.9, 0.0], [0.89, 3.13, 1.15], [2.68, 1.4, 1.56], [2.68, 1.4, 21.7], [0.89, 3.13, 22.12], [2.68, 10.37, 0.0], [0.89, 6.55, 0.0], [0.89, 8.78, 1.15], [2.68, 7.06, 1.56], [2.68, 7.06, 21.7], [0.89, 8.78, 22.12], [6.26, 10.37, 0.0], [4.47, 6.55, 0.0], [4.47, 8.78, 1.15], [6.26, 7.06, 1.56], [6.26, 7.06, 21.7], [4.47, 8.78, 22.12], [-2.68, 11.01, 2.09], [-0.89, 9.35, 2.7], [-2.68, 7.61, 3.28], [-0.89, 5.93, 3.82], [-2.68, 9.89, 4.38], [-0.89, 8.19, 4.96], [-2.67, 6.49, 5.52], [-0.9, 10.45, 6.06], [-2.68, 8.76, 6.62], [-0.86, 7.05, 7.24], [-2.68, 11.01, 7.76], [-0.9, 9.34, 8.31], [-2.71, 7.59, 8.82], [-0.89, 5.9, 9.51], [-2.67, 9.91, 10.01], [-1.08, 8.1, 10.45], [-2.76, 6.49, 11.63], [-0.86, 10.33, 11.63], [-1.1, 8.11, 12.81], [-2.68, 9.92, 13.26], [-0.89, 5.91, 13.74], [-2.71, 7.6, 14.45], [-0.9, 9.34, 14.95], [-2.69, 11.02, 15.5], [-0.86, 7.06, 16.02], [-2.68, 8.76, 16.64], [-0.9, 10.46, 17.2], [-2.67, 6.5, 17.74], [-0.89, 8.19, 18.3], [-2.68, 9.9, 18.89], [-0.89, 5.93, 19.45], [-2.68, 7.61, 19.98], [-0.89, 9.35, 20.57], [-2.68, 11.01, 21.18], [0.89, 5.36, 2.09], [2.68, 3.7, 2.7], [0.9, 1.96, 3.27], [2.69, 0.28, 3.82], [0.9, 4.23, 4.38], [2.68, 2.54, 4.95], [0.9, 0.84, 5.49], [2.67, 4.8, 6.08], [0.9, 3.09, 6.65], [2.67, 1.4, 7.2], [0.9, 5.36, 7.82], [2.67, 3.67, 8.32], [0.9, 1.92, 8.95], [2.72, 0.29, 9.52], [0.9, 4.17, 10.09], [2.75, 2.51, 10.48], [0.9, -1.24, 13.37], [2.76, 4.7, 11.63], [2.75, 2.52, 12.79], [0.9, 4.19, 13.16], [2.72, 0.31, 13.75], [0.9, 1.93, 14.31], [2.67, 3.68, 14.94], [0.9, 5.38, 15.45], [2.67, 1.4, 16.07], [0.9, 3.1, 16.62], [2.67, 4.81, 17.19], [0.9, 0.85, 17.78], [2.68, 2.54, 18.32], [0.9, 4.24, 18.89], [2.69, 0.28, 19.45], [0.9, 1.96, 19.99], [2.68, 3.7, 20.57], [0.9, 5.36, 21.17], [0.89, 11.01, 2.1], [2.68, 9.35, 2.7], [0.89, 7.6, 3.28], [2.68, 5.93, 3.82], [0.89, 9.89, 4.38], [2.68, 8.19, 4.96], [0.9, 6.49, 5.53], [2.69, 10.45, 6.06], [0.9, 8.75, 6.67], [2.66, 7.05, 7.24], [0.9, 11.04, 7.72], [2.69, 9.33, 8.31], [0.9, 7.62, 9.02], [2.69, 5.9, 9.51], [0.9, 10.04, 9.9], [2.88, 8.1, 10.45], [0.9, 6.24, 11.58], [2.66, 10.32, 11.63], [2.9, 8.11, 12.81], [0.9, 8.53, 11.65], [2.68, 5.91, 13.74], [0.9, 7.64, 14.24], [2.69, 9.35, 14.95], [0.9, 11.05, 15.55], [2.66, 7.06, 16.02], [0.9, 8.76, 16.6], [2.69, 10.46, 17.2], [0.9, 6.49, 17.73], [2.68, 8.19, 18.3], [0.9, 9.89, 18.88], [2.68, 5.93, 19.45], [0.9, 7.61, 19.98], [2.68, 9.35, 20.57], [0.9, 11.01, 21.17], [4.47, 11.01, 2.09], [6.26, 9.35, 2.7], [4.47, 7.61, 3.28], [6.25, 5.93, 3.82], [4.47, 9.89, 4.38], [6.26, 8.19, 4.95], [4.46, 6.49, 5.52], [6.27, 10.45, 6.08], [4.47, 8.76, 6.62], [6.28, 7.05, 7.2], [4.48, 11.01, 7.76], [6.28, 9.32, 8.32], [4.5, 7.59, 8.82], [6.23, 5.95, 9.52], [4.47, 9.91, 10.01], [6.2, 8.16, 10.48], [4.56, 6.5, 11.63], [6.18, 10.34, 11.63], [6.2, 8.17, 12.79], [4.47, 9.92, 13.26], [6.23, 5.96, 13.75], [4.51, 7.6, 14.45], [6.28, 9.34, 14.94], [4.48, 11.02, 15.5], [6.28, 7.06, 16.07], [4.48, 8.76, 16.64], [6.27, 10.46, 17.19], [4.46, 6.5, 17.74], [6.26, 8.2, 18.32], [4.47, 9.9, 18.89], [6.25, 5.93, 19.45], [4.47, 7.61, 19.98], [6.26, 9.35, 20.57], [4.47, 11.01, 21.18], [0.9, 0.98, 11.64]], "top_of_the_easiest_route_A": [[-0.89, 10.37, 0.0], [-2.68, 6.55, 0.0], [-2.68, 8.78, 1.15], [-0.89, 7.06, 1.56], [-0.89, 7.06, 21.7], [-2.68, 8.78, 22.12], [2.68, 4.71, 0.0], [0.89, 0.9, 0.0], [0.89, 3.13, 1.15], [2.68, 1.4, 1.56], [2.68, 1.4, 21.7], [0.89, 3.13, 22.12], [2.68, 10.37, 0.0], [0.89, 6.55, 0.0], [0.89, 8.78, 1.15], [2.68, 7.06, 1.56], [2.68, 7.06, 21.7], [0.89, 8.78, 22.12], [6.26, 10.37, 0.0], [4.47, 6.55, 0.0], [4.47, 8.78, 1.15], [6.26, 7.06, 1.56], [6.26, 7.06, 21.7], [4.47, 8.78, 22.12], [-2.69, 10.99, 2.08], [-0.89, 9.32, 2.69], [-2.68, 7.57, 3.27], [-0.89, 5.88, 3.81], [-2.68, 9.83, 4.35], [-0.89, 8.12, 4.93], [-2.68, 6.41, 5.51], [-0.89, 10.38, 6.02], [-2.68, 8.67, 6.59], [-0.89, 6.95, 7.19], [-2.67, 10.92, 7.74], [-0.89, 9.26, 8.23], [-2.74, 7.45, 8.78], [-0.89, 5.67, 9.37], [-2.62, 9.78, 9.99], [-2.74, 6.24, 11.25], [-0.89, 10.38, 11.69], [0.42, 8.32, 12.24], [-2.74, 10.25, 13.38], [-0.89, 6.3, 13.47], [-2.71, 7.8, 14.46], [-0.89, 9.44, 14.86], [-2.68, 11.15, 15.57], [-0.89, 7.18, 16.03], [-2.68, 8.87, 16.65], [-0.89, 10.54, 17.2], [-2.67, 6.57, 17.73], [-0.89, 8.26, 18.31], [-2.68, 9.95, 18.9], [-0.89, 5.98, 19.44], [-2.68, 7.64, 19.98], [-0.89, 9.38, 20.58], [-2.68, 11.02, 21.18], [0.89, 5.34, 2.09], [2.68, 3.67, 2.69], [0.89, 1.92, 3.27], [2.68, 0.23, 3.8], [0.89, 4.18, 4.37], [2.68, 2.47, 4.93], [0.88, 0.76, 5.48], [2.69, 4.71, 6.05], [0.9, 2.99, 6.62], [2.66, 1.29, 7.16], [0.92, 5.21, 7.74], [2.7, 3.55, 8.3], [0.93, 1.82, 8.92], [2.65, 0.15, 9.45], [0.96, 4.04, 10.05], [2.78, 2.38, 10.51], [0.89, 0.97, 11.64], [2.81, 4.69, 11.61], [2.59, 2.63, 12.84], [0.86, 4.37, 13.17], [2.81, 0.43, 13.71], [0.88, 2.03, 14.38], [2.63, 3.83, 14.96], [0.84, 5.5, 15.44], [2.68, 1.5, 16.06], [0.88, 3.2, 16.62], [2.66, 4.89, 17.2], [0.9, 0.92, 17.77], [2.68, 2.61, 18.31], [0.89, 4.29, 18.89], [2.69, 0.32, 19.45], [0.9, 1.99, 19.99], [2.68, 3.72, 20.58], [0.89, 5.37, 21.17], [0.9, 10.99, 2.08], [2.69, 9.32, 2.69], [0.89, 7.57, 3.27], [2.68, 5.88, 3.8], [0.9, 9.83, 4.35], [2.69, 8.12, 4.93], [0.9, 6.41, 5.51], [2.68, 10.36, 6.05], [0.9, 8.67, 6.59], [2.72, 6.95, 7.16], [0.9, 10.92, 7.74], [2.67, 9.2, 8.3], [0.96, 7.45, 8.78], [2.73, 5.8, 9.45], [0.85, 9.77, 9.99], [2.59, 8.02, 10.51], [0.97, 6.24, 11.25], [2.57, 10.34, 11.61], [2.77, 8.28, 12.84], [0.97, 10.25, 13.37], [2.56, 6.08, 13.71], [0.93, 7.79, 14.47], [2.74, 9.48, 14.96], [0.91, 11.14, 15.56], [2.69, 7.15, 16.06], [0.9, 8.87, 16.65], [2.71, 10.54, 17.2], [0.89, 6.57, 17.73], [2.69, 8.26, 18.31], [0.9, 9.95, 18.9], [2.67, 5.98, 19.45], [0.9, 7.64, 19.98], [2.68, 9.38, 20.58], [0.9, 11.02, 21.18], [4.47, 11.0, 2.09], [6.26, 9.32, 2.7], [4.47, 7.57, 3.27], [6.26, 5.88, 3.78], [4.47, 9.83, 4.37], [6.26, 8.12, 4.95], [4.49, 6.41, 5.48], [6.26, 10.36, 6.07], [4.47, 8.65, 6.62], [6.26, 6.93, 7.2], [4.45, 10.87, 7.74], [6.26, 9.15, 8.29], [4.45, 7.48, 8.92], [6.27, 5.84, 9.5], [4.41, 9.69, 10.05], [6.26, 8.06, 10.46], [4.49, 6.62, 11.64], [6.26, 10.32, 11.55], [6.26, 8.23, 12.77], [4.51, 10.02, 13.17], [6.27, 6.08, 13.78], [4.49, 7.68, 14.38], [6.26, 9.47, 14.89], [4.53, 11.15, 15.44], [6.26, 7.17, 16.07], [4.49, 8.85, 16.62], [6.26, 10.54, 17.18], [4.47, 6.57, 17.77], [6.26, 8.26, 18.32], [4.48, 9.95, 18.89], [6.26, 5.97, 19.46], [4.47, 7.64, 19.99], [6.26, 9.38, 20.58], [4.47, 11.03, 21.18], [-2.22, 8.34, 12.22], [-0.89, 7.9, 10.31]]}, "run_times": ["search for forms and paths on the learned potential PET-MAD, 23 runs (107 to 161 atoms): 2 to 2,925 s each on 8 vCPUs (AMD EPYC, Intel Xeon).", "search for forms and paths on the learned potential PET-MAD, 3 runs (159 to 161 atoms): 70 to 3,483 s each on 16 vCPUs (AMD EPYC, Intel Xeon).", "force constants on the learned potential PET-MAD, from which DFT's optimiser starts, 59 runs (159 to 161 atoms): 43 to 167 s each on 8 vCPUs (AMD EPYC, Intel Xeon).", "r²SCAN relaxations of forms, paths and saddles in the DFT code, 63 runs (159 to 161 atoms): 15 to 92 s each on one H100.", "r²SCAN single point, with a search for lower electronic states, in the DFT code, 35 runs (107 to 161 atoms): 31 to 670 s each on one H100.", "PBEsol stresses of the perfect crystal, for its lattice, in the DFT code (1 atoms): 4 s on 16 vCPUs (AMD EPYC).", "PBEsol single point, with a search for lower electronic states, in the DFT code (160 atoms): 431 s on 32 vCPUs (AMD EPYC).", "RPBE stresses of the perfect crystal, for its lattice, in the DFT code (1 atoms): 5 s on 16 vCPUs (AMD EPYC).", "RPBE single point, with a search for lower electronic states, in the DFT code (160 atoms): 1,468 s on 32 vCPUs (AMD EPYC 9755).", "r²SCAN relaxations of forms, paths and saddles in the DFT code, 4 runs (159 to 161 atoms): 694 to 2,038 s each on 16 vCPUs (AMD EPYC, AMD EPYC 9755, Intel Xeon 6975P-C).", "PBEsol single point, with a search for lower electronic states, in the DFT code, 14 runs (107 to 161 atoms): 20 to 42 s each on one H100.", "RPBE single point, with a search for lower electronic states, in the DFT code, 14 runs (107 to 161 atoms): 22 to 69 s each on one H100.", "r²SCAN single point, with a search for lower electronic states, in the DFT code, 2 runs (108 to 160 atoms): 371 to 796 s each on 16 vCPUs (AMD EPYC).", "PBEsol single point, with a search for lower electronic states, in the DFT code (160 atoms): 453 s on 16 vCPUs (AMD EPYC).", "RPBE single point, with a search for lower electronic states, in the DFT code (160 atoms): 482 s on 16 vCPUs (AMD EPYC).", "r²SCAN relaxations of forms, paths and saddles in the DFT code, 7 runs (107 to 108 atoms): 572 to 1,474 s each on 8 vCPUs (AMD EPYC 9755).", "PBEsol single point, with a search for lower electronic states, in the DFT code (108 atoms): 311 s on 8 vCPUs (AMD EPYC).", "RPBE single point, with a search for lower electronic states, in the DFT code (108 atoms): 339 s on 8 vCPUs (AMD EPYC)."]}